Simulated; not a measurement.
{"formula": "Sr3Te2O9", "space_group": "P6_3/mmc", "property": "elastic stiffness", "method": {"name": "r²SCAN, from the stresses under strains of about 1% with the atoms relaxed, at 0 K", "program": "dft", "known_error": "In our tests of r²SCAN on semiconductors and insulators without moments, the bulk modulus was typically 6% from the measured one (167 crystals), and the shear modulus 4%, mostly too high (57)."}, "notes": ["The constants are the independent ones, in Voigt's notation, with x along a and y in the plane of a and b.", "The first three moduli are a polycrystal's, as Hill's means of Reuss's and Voigt's bounds, and they give the sound speeds and the Debye temperature. The hydrostatic bulk modulus is a single crystal's, in the limit of zero pressure. The minimum conductivity is Cahill's estimate of what vibrations alone would carry in the same solid fully disordered, at high temperature, and isn't the crystal's.", "An elastically stable crystal can still have unstable vibrations.", "The values leave out spin–orbit coupling.", "The remaining notes are on the crystal's structure and ground state.", "The gap in r²SCAN is typically 20 to 30% too narrow, by our tests."], "caution": "Some of these results are doubtful; see the notes after them.", "values": {"bulk_modulus_GPa": 80.7, "shear_modulus_GPa": 32.3, "young_modulus_GPa": 85.4, "poisson_ratio": 0.32, "elastically_stable": true, "elastic_constants_GPa": {"C11": 163, "C12": 56.4, "C13": 37.0, "C33": 144, "C44": 14.2}, "density_g_per_cm3": 5.67, "hydrostatic_bulk_modulus_GPa": 80.3, "bulk_modulus_bounds_GPa": [80.3, 81.1], "shear_modulus_bounds_GPa": [25.6, 38.9], "universal_anisotropy_index": 2.6, "bulk_over_shear_modulus": 2.5, "young_moduli_along_x_y_z_GPa": [139, 139, 131], "linear_compressibilities_along_x_y_z_per_TPa": [3.71, 3.71, 5.04], "longitudinal_sound_speed_km_per_s": 4.67, "transverse_sound_speed_km_per_s": 2.39, "mean_sound_speed_km_per_s": 2.67, "debye_temperature_K": 331, "minimum_lattice_thermal_conductivity_W_per_m_K": 0.91}, "structure": {"cell": {"a": 5.661, "c": 13.97}, "sites": [["Sr", "2c", "1/3", "2/3", 0.25], ["Sr", "4f", "1/3", "2/3", 0.5551], ["Te", "4e", 0, 0, 0.1477], ["O", "6h", 0.8519, 0.7038, 0.25], ["O", "12k", 0.1698, 0.3396, 0.089]], "relaxed_in": "r²SCAN", "starting_structure": "a guess, made by putting other elements into another crystal's structure, and relaxing or resizing it with learned potentials"}, "ground_state": {"method": "r²SCAN", "program": "dft", "energy_above_hull_meV_per_atom": 62, "magnetic_order": "none"}, "notes_on_the_results": {"notes": ["The crystal is so anisotropic that its polycrystal's shear modulus, and what follows from that, is only a rough guide."]}, "run_times": {"this_property": ["r²SCAN relaxation in a fixed cell for the elastic constants, 5 runs (28 atoms, 75 k-points): from 10 s (5 steps) to 54 s (7 steps) on 16 vCPUs, summing to 2.0 min."]}}